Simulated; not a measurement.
{"molecule": "CrOBr4", "what": "How tetrabromooxochromium ionises, takes up an electron and breaks into ions, in the gas", "formula": "Br4CrO", "about": "Each species is calculated as one molecule in vacuum, in its lowest form found. Molecules are chosen to fill series, and some have never been made.", "method": {"program": "PySCF 2.15.1, with density fitting. Our own code converges most of its orbitals, by direct minimisation, moves the atoms, and does some of its sums in a faster order.", "structures": "Relaxed in ωB97X-D3(BJ) and def2-TZVP (def2-SVP on C and H past 12 atoms), with core potentials beyond Kr, and with diffuse s and p functions for an anion. Differences of its forces gave the harmonic vibrations. Hirshfeld's charges and spins rest on spherical, spin-restricted Hartree–Fock atoms in their ground configurations, with fractional fillings.", "search": "A neutral's shapes, conformers and spins were searched with the learned potential OrbMol-v2, and then with DFT. Each ion was relaxed in its likely spins, first in def2-SVP, from the neutral's structure, from forms that the potential proposed and, with up to 8 atoms, from stretched and bent ones. It's the lowest form that any start reached, even if its bonds changed. Other isomers weren't searched for, and may lie lower."}, "no_result": "No intact minimum of CrOBr4 was found: in ωB97X-D3(BJ) it relaxed to a form with a new Br–Br contact (2.74 Å).", "run_times": ["search over shapes, conformers and spins, with the learned potential OrbMol-v2, 2 runs (5 to 6 atoms): 13 to 16 s each on 4 vCPUs (AMD EPYC).", "ωB97X-D3(BJ) relaxations of a neutral species, in PySCF (6 atoms): 1,174 s on 8 vCPUs (AMD EPYC).", "ωB97X-D3(BJ) relaxations of a neutral species, with its vibrations, and its single points in four functionals and with spin–orbit coupling, and its ions at that structure, its Hartree–Fock orbitals and its dipole in small fields, in PySCF, 2 runs (5 atoms): 1,560 to 2,232 s each on 8 vCPUs (AMD EPYC).", "CCSD(T) in a quadruple-zeta basis, in PySCF, 12 runs (5 atoms): 393 to 5,237 s each on 16 vCPUs (AMD EPYC, Intel Xeon).", "search over the ions' shapes, conformers and spins, with the learned potential OrbMol-v2, 2 runs (5 atoms): 27 to 35 s each on 4 vCPUs (AMD EPYC).", "ωB97X-D3(BJ) relaxations of a cation, with its vibrations, and its single points in four functionals and with spin–orbit coupling, in PySCF, 2 runs (5 atoms): 4,007 to 4,110 s each on 8 vCPUs (AMD EPYC).", "ωB97X-D3(BJ) relaxations of an anion, with its vibrations, and its single points in four functionals and with spin–orbit coupling, in PySCF, 2 runs (5 atoms): 1,962 to 2,019 s each on 8 vCPUs (AMD EPYC).", "ωB97X-D3(BJ) relaxations of a cation, with a single point in ωB97M-V, in PySCF, 2 runs (5 atoms): 147 to 220 s each on 4 vCPUs (AMD EPYC).", "ωB97X-D3(BJ) relaxations of a neutral species, with its vibrations, and its single points in four functionals and with spin–orbit coupling, and its ions at that structure, its Hartree–Fock orbitals and its dipole in small fields, in PySCF, 2 runs (1 atoms): 18 to 36 s each on 4 vCPUs (AMD EPYC).", "CCSD(T) in a quadruple-zeta basis, in PySCF, 6 runs (1 atoms): 5 to 16 s each on 4 vCPUs (AMD EPYC).", "ωB97X-D3(BJ) relaxations of a cation, with its vibrations, and its single points in four functionals and with spin–orbit coupling, in PySCF, 2 runs (1 atoms): 7 to 17 s each on 4 vCPUs (AMD EPYC).", "ωB97X-D3(BJ) relaxations of an anion, with its vibrations, and its single points in four functionals and with spin–orbit coupling, in PySCF, 2 runs (1 atoms): 10 to 22 s each on 4 vCPUs (AMD EPYC)."]}